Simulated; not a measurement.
{"formula": "Ti10Ga6C", "space_group": "P-31m", "property": "orbital make-up of the electronic states", "method": {"name": "r²SCAN, with Löwdin's projections of the states", "program": "our DFT code", "known_error": "In our tests on 61 crystals, our DFT code and VASP agreed within 0.05 eV on a centre and 1 point on a share nine times in ten, but another choice of orbitals often changes a share by 10 to 60% of itself, and typically moves a centre by 0.1 eV, or by 0.3 for an early metal's d and 0.7 for a metal's p."}, "notes": ["Our DFT code projects the states on free atoms' orbitals, made orthogonal by Löwdin's method, and our own script averages over energy, so counts and shares are approximate.", "A shell's centre is the mean energy of the middle 80% of its filled states, over all its element's atoms, and its marks are the means around their 10% and 90% points. Its count includes its share of the bonds, so a formally empty shell has one too.", "Energies are from the Fermi level, and states are counted down to −17 eV. A shell may have gaps between its marks, so its centre is a mean and needn't be a level. Weight in a distant band can pull a mark far out, and the centre too.", "Densities of states are of both spins, and are converged to about 5%, except beside narrow peaks and in dips. Those at the Fermi level are averaged over about 0.1 eV, so beside a steep edge they take in its tail.", "The rest of the states lies in shells that aren't named, such as most elements' outer s, or in no orbital, as between the atoms. Most metals' empty p shells aren't projected on, so their neighbours' counts and shares take in part of that weight.", "The remaining notes are on the crystal's structure and ground state.", "r²SCAN can give a metal moments that are too large, or that the real one lacks, and can choose the wrong order."], "values": {"filled_shells": {"Ti 3d": {"electrons_per_atom": 2.8, "centre_eV": -1.47, "lower_mark_eV": -4.6, "upper_mark_eV": -0.3}, "Ga 4s": {"electrons_per_atom": 1.2, "centre_eV": -6.51, "lower_mark_eV": -8.2, "upper_mark_eV": -3.3}, "Ga 4p": {"electrons_per_atom": 2.6, "centre_eV": -2.18, "lower_mark_eV": -5.5, "upper_mark_eV": -0.7}, "C 2p": {"electrons_per_atom": 3.4, "centre_eV": -3.39, "lower_mark_eV": -4.6, "upper_mark_eV": -2.0}}, "states_at_the_fermi_level_per_eV_per_atom": 0.7, "mean_states_per_eV_per_atom_in_ranges_from_the_fermi_level": {"−1.5 to 0 eV": 0.95, "−0.3 to 0 eV": 0.69, "0 to 0.3 eV": 0.74, "0 to 1.5 eV": 0.7}, "shares_at_the_fermi_level_percent": {"Ti 3d": 88, "Ga 4p": 8, "C 2p": 1, "the rest": 4}, "states_at_the_fermi_level_per_eV_per_atom_of_its_element": {"Ti 3d": 1.05, "Ga 4s": 0.008, "Ga 4p": 0.15, "C 2p": 0.09}}, "structure": {"cell": {"a": 7.579, "c": 5.313}, "sites": [["Ti", "2c", "1/3", "2/3", 0], ["Ti", "2d", "1/3", "2/3", 0.5], ["Ti", "6k", 0.2311, 0, 0.2378], ["Ga", "6k", 0.399, 0, 0.7448], ["C", "1a", 0, 0, 0]], "relaxed_in": "r²SCAN", "starting_structure": "a guess, made by putting other elements into another crystal's structure, and relaxing or resizing it with learned potentials"}, "ground_state": {"method": "r²SCAN", "program": "our DFT code", "energy_above_hull_meV_per_atom": 0, "magnetic_order": "antiferromagnetic"}, "notes_on_the_results": {"notes": ["Within 1.5 eV of the Fermi level the density of states, per eV and atom and averaged over about 0.1 eV, is highest (1.23) at −1.10 eV. It stays above half of that from −1.98 to +0.83 eV. Within 1.5 eV of the Fermi level it is lowest (0.38) at +1.15 eV."]}, "run_times": {"this_property": ["Our DFT code, r²SCAN single point with density of states (17 atoms, 252 k-points, 1,300-point k-mesh for the density of states, spin-polarised): 2.3 min on 16 vCPUs (AMD EPYC)."]}}